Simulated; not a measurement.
{"series": "Selective deposition: HfCl₄ [hafnium tetrachloride] on a layer of each inhibitor on amorphous SiO₂ with 4.1 OH per nm²", "what_changes": "the inhibitor", "about": "These values are gathered from the members' own records, and the series may have further members that aren't given here. A pair of members is compared in the methods that have both. The methods disagree on it if two put it in opposite orders, each by more than any stated margin, and it's otherwise too close to tell if one is within that margin. Signs are counted likewise. A percentage is null where the mean size is within the margin. Agreement between methods doesn't show that they're right.", "quantities": [{"quantity": "the whole precursor's adsorption energy on the full layer, in eV", "methods_and_checks": ["Plane-wave PAW DFT on slabs in the DFT code. Learned potentials proposed the structures, r²SCAN+rVV10 converged them, and any other method is a single point on those. Energies have no zero-point terms. Each member has the fastest of its searched reactions, by transition-state theory at 250 °C and 10 Pa, so the sort can change along the series. A product can fall back until its by-product leaves, or until a further step uses it up, which is assumed to take a second. An H atom that splits off an arriving molecule on a metal is assumed not to return. The layer is one packing in a small periodic cell, on an ideal slab, and a missing molecule repeats in every cell. A real layer has a range of gaps, and boundaries and dirt, and can spread aside to make room. A co-reactant can also change it, as by hydrolysing a silane's remaining ligands. So these numbers don't say whether a real film grows. No barrier in a layer has been checked against a measurement. Forty cases on layers were searched again, from another seed and with twice the effort. In r²SCAN+rVV10, 76 bound states moved by 0.06 eV on average (5% of the binding), and three were lower by 0.2 to 0.9 eV. 126 reactions' tops moved by 0.15 eV (13% of their mean distance from the gas's level): 12 were lower by 0.2 to 1.3 eV, and 14 higher by 0.2 to 1.0. So the fastest rate at 250 °C moved over a hundredfold on 17 of 75 faces. Both searches share their potentials and their rules for sites, and can miss the same path. These are calculated steps on ideal slabs, and no forecast of whether or where a film grows, even where the methods agree. A rule that we built on such steps called 22 of 50 published cases of selective deposition rightly (44%), where always saying “no selectivity” gets 25."], "members": [{"member": "APTES [(3-aminopropyl)triethoxysilane]", "r²SCAN+rVV10": -0.88, "rev-vdW-DF2": -0.64, "optB88-vdW": -0.88, "HSE06-D3(BJ)": -0.88, "ωB97M-V": -1.01}, {"member": "AcOH [acetic acid]", "r²SCAN+rVV10": -1.36, "rev-vdW-DF2": -1.12, "optB88-vdW": -1.37, "HSE06-D3(BJ)": -1.37, "ωB97M-V": -1.45}, {"member": "BuPO₃H₂ [butylphosphonic acid]", "r²SCAN+rVV10": -2.01, "rev-vdW-DF2": -1.62, "optB88-vdW": -1.96, "HSE06-D3(BJ)": -2.02, "ωB97M-V": -2.24}, {"member": "CF₃COOH [trifluoroacetic acid]", "r²SCAN+rVV10": -0.77, "rev-vdW-DF2": -0.53, "optB88-vdW": -0.77, "HSE06-D3(BJ)": -0.65, "ωB97M-V": -0.79}, {"member": "HCOOH [formic acid]", "r²SCAN+rVV10": -1.29, "rev-vdW-DF2": -1.01, "optB88-vdW": -1.27, "HSE06-D3(BJ)": -1.29, "ωB97M-V": -1.39}, {"member": "Hthd [2,2,6,6-tetramethyl-3,5-heptanedione (enol)]", "r²SCAN+rVV10": -1.02, "rev-vdW-DF2": -0.82, "optB88-vdW": -1.1, "HSE06-D3(BJ)": -1.08, "ωB97M-V": -1.13}, {"member": "IMe [1,3-dimethylimidazol-2-ylidene]", "r²SCAN+rVV10": -2.37, "rev-vdW-DF2": -1.97, "optB88-vdW": -2.23, "HSE06-D3(BJ)": -2.41, "ωB97M-V": -2.52}, {"member": "IiPr [1,3-diisopropylimidazol-2-ylidene]", "r²SCAN+rVV10": -2.53, "rev-vdW-DF2": -2.12, "optB88-vdW": -2.37, "HSE06-D3(BJ)": -2.53, "ωB97M-V": -2.69}, {"member": "MeSO₃H [methanesulfonic acid]", "r²SCAN+rVV10": -1.33, "rev-vdW-DF2": -0.99, "optB88-vdW": -1.27, "HSE06-D3(BJ)": -1.39, "ωB97M-V": -1.51}, {"member": "PhCOOH [benzoic acid]", "r²SCAN+rVV10": -1.02, "rev-vdW-DF2": -0.77, "optB88-vdW": -1.05, "HSE06-D3(BJ)": -1.06, "ωB97M-V": -1.12}, {"member": "PhPO₃H₂ [phenylphosphonic acid]", "r²SCAN+rVV10": -1.53, "rev-vdW-DF2": -1.15, "optB88-vdW": -1.5, "HSE06-D3(BJ)": -1.57, "ωB97M-V": -1.82}, {"member": "Si(nBu)(OH)₃ [butyltrihydroxysilane]", "r²SCAN+rVV10": -1.63, "rev-vdW-DF2": -1.34, "optB88-vdW": -1.62, "HSE06-D3(BJ)": -1.61, "ωB97M-V": -1.83}, {"member": "Si(nPr)(OMe)₃ [trimethoxy(propyl)silane]", "r²SCAN+rVV10": -0.94, "rev-vdW-DF2": -0.78, "optB88-vdW": -1.01, "HSE06-D3(BJ)": -0.94, "ωB97M-V": -1.05}, {"member": "SiMe(NMe₂)₃ [tris(dimethylamino)(methyl)silane]", "r²SCAN+rVV10": -0.85, "rev-vdW-DF2": -0.62, "optB88-vdW": -0.9, "HSE06-D3(BJ)": -0.88, "ωB97M-V": -0.95}, {"member": "SiMe₂(C₂H₄CF₃)(NMe₂) [(dimethylamino)dimethyl(3,3,3-trifluoropropyl)silane]", "r²SCAN+rVV10": -0.69, "rev-vdW-DF2": -0.41, "HSE06-D3(BJ)": -0.63, "ωB97M-V": -0.82}, {"member": "SiMe₂(NMe₂)₂ [bis(dimethylamino)dimethylsilane]", "r²SCAN+rVV10": -1.1, "optB88-vdW": -1.0, "HSE06-D3(BJ)": -1.06, "ωB97M-V": -1.35}, {"member": "SiMe₂(nBu)(NMe₂) [butyl(dimethylamino)dimethylsilane]", "r²SCAN+rVV10": -0.8, "rev-vdW-DF2": -0.63, "optB88-vdW": -0.89, "HSE06-D3(BJ)": -0.94, "ωB97M-V": -0.96}, {"member": "SiMe₂(nOct)(NMe₂) [(dimethylamino)dimethyl(octyl)silane]", "r²SCAN+rVV10": -0.66, "rev-vdW-DF2": -0.57, "optB88-vdW": -0.82, "HSE06-D3(BJ)": -0.78}, {"member": "SiMe₂(tBu)(NMe₂) [(tert-butyl)(dimethylamino)dimethylsilane]", "r²SCAN+rVV10": -0.77, "rev-vdW-DF2": -0.52, "optB88-vdW": -0.86, "HSE06-D3(BJ)": -0.84, "ωB97M-V": -0.96}, {"member": "SiMe₂Cl₂ [dichlorodimethylsilane]", "r²SCAN+rVV10": -0.47, "rev-vdW-DF2": -0.37, "optB88-vdW": -0.6, "HSE06-D3(BJ)": -0.62, "ωB97M-V": -0.58}, {"member": "SiPh(OMe)₃ [trimethoxy(phenyl)silane]", "r²SCAN+rVV10": -1.46, "rev-vdW-DF2": -1.06, "optB88-vdW": -1.38, "HSE06-D3(BJ)": -1.41, "ωB97M-V": -1.64}, {"member": "benzotriazole", "r²SCAN+rVV10": -1.13, "rev-vdW-DF2": -0.91, "optB88-vdW": -1.17, "HSE06-D3(BJ)": -1.18, "ωB97M-V": -1.22}, {"member": "nPrCOOH [butanoic acid]", "r²SCAN+rVV10": -1.65, "rev-vdW-DF2": -1.37, "optB88-vdW": -1.67, "HSE06-D3(BJ)": -1.65, "ωB97M-V": -1.79}, {"member": "phenol", "r²SCAN+rVV10": -0.55, "rev-vdW-DF2": -0.46, "optB88-vdW": -0.71, "HSE06-D3(BJ)": -0.68, "ωB97M-V": -0.64}, {"member": "tBuCOOH [pivalic acid]", "r²SCAN+rVV10": -1.11, "rev-vdW-DF2": -0.79, "optB88-vdW": -1.17, "HSE06-D3(BJ)": -1.17, "ωB97M-V": -1.34}, {"member": "triazole [1,2,4-triazole]", "r²SCAN+rVV10": -1.59, "rev-vdW-DF2": -1.34, "optB88-vdW": -1.55, "HSE06-D3(BJ)": -1.56, "ωB97M-V": -1.74}]}, {"quantity": "the energy of the fastest reaction's top on the full layer, from the reactants, in eV", "methods_and_checks": ["Plane-wave PAW DFT on slabs in the DFT code. Learned potentials proposed the structures, r²SCAN+rVV10 converged them, and any other method is a single point on those. Energies have no zero-point terms. Each member has the fastest of its searched reactions, by transition-state theory at 250 °C and 10 Pa, so the sort can change along the series. A product can fall back until its by-product leaves, or until a further step uses it up, which is assumed to take a second. An H atom that splits off an arriving molecule on a metal is assumed not to return. The layer is one packing in a small periodic cell, on an ideal slab, and a missing molecule repeats in every cell. A real layer has a range of gaps, and boundaries and dirt, and can spread aside to make room. A co-reactant can also change it, as by hydrolysing a silane's remaining ligands. So these numbers don't say whether a real film grows. No barrier in a layer has been checked against a measurement. Forty cases on layers were searched again, from another seed and with twice the effort. In r²SCAN+rVV10, 76 bound states moved by 0.06 eV on average (5% of the binding), and three were lower by 0.2 to 0.9 eV. 126 reactions' tops moved by 0.15 eV (13% of their mean distance from the gas's level): 12 were lower by 0.2 to 1.3 eV, and 14 higher by 0.2 to 1.0. So the fastest rate at 250 °C moved over a hundredfold on 17 of 75 faces. Both searches share their potentials and their rules for sites, and can miss the same path. These are calculated steps on ideal slabs, and no forecast of whether or where a film grows, even where the methods agree. A rule that we built on such steps called 22 of 50 published cases of selective deposition rightly (44%), where always saying “no selectivity” gets 25."], "members": [{"member": "APTES [(3-aminopropyl)triethoxysilane]", "note": "O–H* + HfCl₄ → O–HfCl₃* + HCl. Its top is a constrained structure, and no saddle. Its products apart lie higher still.", "r²SCAN+rVV10": -0.8, "rev-vdW-DF2": -0.49, "optB88-vdW": -0.75, "HSE06-D3(BJ)": -0.82, "ωB97M-V": -0.89}, {"member": "AcOH [acetic acid]", "note": "O–H* + HfCl₄ → O–HfCl₃* + HCl.", "r²SCAN+rVV10": -0.18, "rev-vdW-DF2": 0.06, "optB88-vdW": -0.19, "HSE06-D3(BJ)": -0.08, "ωB97M-V": -0.24}, {"member": "BuPO₃H₂ [butylphosphonic acid]", "note": "[C₄H₉O₃P]H* + HfCl₄ → [C₄H₉O₃P]HfCl₃* + HCl, where the inhibitor's group is in square brackets.", "r²SCAN+rVV10": -1.15, "rev-vdW-DF2": -0.84, "optB88-vdW": -1.16, "HSE06-D3(BJ)": -1.09, "ωB97M-V": -1.27}, {"member": "CF₃COOH [trifluoroacetic acid]", "note": "O–H* + HfCl₄ → O–HfCl₃* + HCl.", "r²SCAN+rVV10": 0.5, "rev-vdW-DF2": 0.82, "optB88-vdW": 0.48, "HSE06-D3(BJ)": 0.83, "ωB97M-V": 0.48}, {"member": "HCOOH [formic acid]", "note": "[CHO₂]* + HfCl₄ → Cl* + [CHO₂]HfCl₃, where the inhibitor's group is in square brackets. Its top is a constrained structure, and no saddle.", "r²SCAN+rVV10": 0.01, "rev-vdW-DF2": 0.29, "optB88-vdW": 0.01, "HSE06-D3(BJ)": 0.1, "ωB97M-V": -0.06}, {"member": "Hthd [2,2,6,6-tetramethyl-3,5-heptanedione (enol)]", "note": "O–H* + HfCl₄ → O–HfCl₃* + HCl.", "r²SCAN+rVV10": -0.41, "rev-vdW-DF2": -0.18, "optB88-vdW": -0.45, "HSE06-D3(BJ)": -0.44, "ωB97M-V": -0.57}, {"member": "IMe [1,3-dimethylimidazol-2-ylidene]", "note": "O–H* + HfCl₄ → O–HfCl₃* + HCl.", "r²SCAN+rVV10": -1.54, "rev-vdW-DF2": -1.2, "optB88-vdW": -1.44, "HSE06-D3(BJ)": -1.54, "ωB97M-V": -1.61}, {"member": "IiPr [1,3-diisopropylimidazol-2-ylidene]", "note": "O–H* + HfCl₄ → O–HfCl₃* + HCl.", "r²SCAN+rVV10": -1.35, "rev-vdW-DF2": -1.04, "optB88-vdW": -1.28, "HSE06-D3(BJ)": -1.3, "ωB97M-V": -1.44}, {"member": "MeSO₃H [methanesulfonic acid]", "note": "[CH₃O₃S]* + HfCl₄ → Cl* + [CH₃O₃S]HfCl₃, where the inhibitor's group is in square brackets.", "r²SCAN+rVV10": 0.01, "rev-vdW-DF2": 0.28, "optB88-vdW": -0.02, "HSE06-D3(BJ)": -0.09, "ωB97M-V": -0.22}, {"member": "PhCOOH [benzoic acid]", "note": "[C₇H₅O₂]* + HfCl₄ → Cl* + [C₇H₅O₂]HfCl₃, where the inhibitor's group is in square brackets. ", "r²SCAN+rVV10": 0.29, "rev-vdW-DF2": 0.42, "optB88-vdW": 0.11, "HSE06-D3(BJ)": 0.22, "ωB97M-V": 0.19}, {"member": "PhPO₃H₂ [phenylphosphonic acid]", "note": "[C₆H₅O₃P]H* + HfCl₄ → [C₆H₅O₃P]HfCl₃* + HCl, where the inhibitor's group is in square brackets. It rises to its products. Somewhere on its path other bonds changed too, or an inhibitor was pushed up."}, {"member": "Si(nBu)(OH)₃ [butyltrihydroxysilane]", "note": "[C₄H₁₀O₂Si]H* + HfCl₄ → [C₄H₁₀O₂Si]HfCl₃* + HCl, where the inhibitor's group is in square brackets.", "r²SCAN+rVV10": -0.81, "rev-vdW-DF2": -0.63, "optB88-vdW": -0.93, "HSE06-D3(BJ)": -0.83, "ωB97M-V": -0.89}, {"member": "Si(nPr)(OMe)₃ [trimethoxy(propyl)silane]", "note": "O–H* + HfCl₄ → O–HfCl₃* + HCl.", "r²SCAN+rVV10": 0.02, "rev-vdW-DF2": 0.4, "optB88-vdW": 0.13, "HSE06-D3(BJ)": 0.09, "ωB97M-V": -0.2}, {"member": "SiMe(NMe₂)₃ [tris(dimethylamino)(methyl)silane]", "note": "O–H* + HfCl₄ → O–HfCl₃* + HCl.", "r²SCAN+rVV10": -0.1, "rev-vdW-DF2": 0.12, "optB88-vdW": -0.2, "HSE06-D3(BJ)": -0.15, "ωB97M-V": -0.24}, {"member": "SiMe₂(C₂H₄CF₃)(NMe₂) [(dimethylamino)dimethyl(3,3,3-trifluoropropyl)silane]", "note": "O–H* + HfCl₄ → O–HfCl₃* + HCl.", "r²SCAN+rVV10": 0.19, "rev-vdW-DF2": 0.41, "optB88-vdW": 0.09, "HSE06-D3(BJ)": 0.29, "ωB97M-V": 0.13}, {"member": "SiMe₂(NMe₂)₂ [bis(dimethylamino)dimethylsilane]", "note": "O–H* + HfCl₄ → O–HfCl₃* + HCl. Its top is a constrained structure, and no saddle.", "r²SCAN+rVV10": -0.57, "rev-vdW-DF2": -0.32, "optB88-vdW": -0.53, "HSE06-D3(BJ)": -0.57, "ωB97M-V": -0.77}, {"member": "SiMe₂(nBu)(NMe₂) [butyl(dimethylamino)dimethylsilane]", "note": "O–H* + HfCl₄ → O–HfCl₃* + HCl.", "r²SCAN+rVV10": 0.06, "rev-vdW-DF2": 0.2, "optB88-vdW": -0.06, "HSE06-D3(BJ)": -0.01, "ωB97M-V": -0.01}, {"member": "SiMe₂(nOct)(NMe₂) [(dimethylamino)dimethyl(octyl)silane]", "note": "O–H* + HfCl₄ → O–HfCl₃* + HCl.", "r²SCAN+rVV10": 1.5, "rev-vdW-DF2": 1.93, "optB88-vdW": 1.63, "HSE06-D3(BJ)": 1.6, "ωB97M-V": 1.17}, {"member": "SiMe₂(tBu)(NMe₂) [(tert-butyl)(dimethylamino)dimethylsilane]", "note": "O–H* + HfCl₄ → O–HfCl₃* + HCl.", "r²SCAN+rVV10": 0.06, "rev-vdW-DF2": 0.24, "optB88-vdW": -0.07, "HSE06-D3(BJ)": 0.02, "ωB97M-V": -0.02}, {"member": "SiMe₂Cl₂ [dichlorodimethylsilane]", "note": "O–H* + HfCl₄ → O–HfCl₃* + HCl.", "r²SCAN+rVV10": 0.22, "rev-vdW-DF2": 0.36, "optB88-vdW": 0.11, "HSE06-D3(BJ)": 0.18, "ωB97M-V": 0.16}, {"member": "SiPh(OMe)₃ [trimethoxy(phenyl)silane]", "note": "O–H* + HfCl₄ → O–HfCl₃* + HCl.", "r²SCAN+rVV10": -0.76, "rev-vdW-DF2": -0.44, "optB88-vdW": -0.73, "HSE06-D3(BJ)": -0.68, "ωB97M-V": -0.78}, {"member": "benzotriazole", "note": "O–H* + HfCl₄ → O–HfCl₃* + HCl.", "r²SCAN+rVV10": -0.28, "rev-vdW-DF2": -0.1, "optB88-vdW": -0.33, "HSE06-D3(BJ)": -0.33, "ωB97M-V": -0.27}, {"member": "nPrCOOH [butanoic acid]", "note": "[C₄H₇O₂]* + HfCl₄ → Cl* + [C₄H₇O₂]HfCl₃, where the inhibitor's group is in square brackets.", "r²SCAN+rVV10": -0.1, "rev-vdW-DF2": 0.13, "optB88-vdW": -0.17, "HSE06-D3(BJ)": -0.09, "ωB97M-V": -0.3}, {"member": "phenol", "note": "[C₆H₅O]* + HfCl₄ → Cl* + [C₆H₅O]HfCl₃, where the inhibitor's group is in square brackets.", "r²SCAN+rVV10": 1.78, "rev-vdW-DF2": 2.02, "optB88-vdW": 1.76, "HSE06-D3(BJ)": 1.84, "ωB97M-V": 1.52}, {"member": "tBuCOOH [pivalic acid]", "note": "O–H* + HfCl₄ → O–HfCl₃* + HCl.", "r²SCAN+rVV10": -0.47, "rev-vdW-DF2": -0.24, "optB88-vdW": -0.6, "HSE06-D3(BJ)": -0.52, "ωB97M-V": -0.6}, {"member": "triazole [1,2,4-triazole]", "note": "[C₂H₂N₃]* + HfCl₄ → Cl* + [C₂H₂N₃]HfCl₃, where the inhibitor's group is in square brackets.", "r²SCAN+rVV10": 0.31, "rev-vdW-DF2": 0.42, "optB88-vdW": 0.13, "HSE06-D3(BJ)": 0.24, "ωB97M-V": 0.18}]}, {"quantity": "the whole precursor's adsorption energy on the layer with one molecule missing, in eV", "methods_and_checks": ["Plane-wave PAW DFT on slabs in the DFT code. Learned potentials proposed the structures, r²SCAN+rVV10 converged them, and any other method is a single point on those. Energies have no zero-point terms. Each member has the fastest of its searched reactions, by transition-state theory at 250 °C and 10 Pa, so the sort can change along the series. A product can fall back until its by-product leaves, or until a further step uses it up, which is assumed to take a second. An H atom that splits off an arriving molecule on a metal is assumed not to return. The layer is one packing in a small periodic cell, on an ideal slab, and a missing molecule repeats in every cell. A real layer has a range of gaps, and boundaries and dirt, and can spread aside to make room. A co-reactant can also change it, as by hydrolysing a silane's remaining ligands. So these numbers don't say whether a real film grows. No barrier in a layer has been checked against a measurement. Forty cases on layers were searched again, from another seed and with twice the effort. In r²SCAN+rVV10, 76 bound states moved by 0.06 eV on average (5% of the binding), and three were lower by 0.2 to 0.9 eV. 126 reactions' tops moved by 0.15 eV (13% of their mean distance from the gas's level): 12 were lower by 0.2 to 1.3 eV, and 14 higher by 0.2 to 1.0. So the fastest rate at 250 °C moved over a hundredfold on 17 of 75 faces. Both searches share their potentials and their rules for sites, and can miss the same path. These are calculated steps on ideal slabs, and no forecast of whether or where a film grows, even where the methods agree. A rule that we built on such steps called 22 of 50 published cases of selective deposition rightly (44%), where always saying “no selectivity” gets 25."], "members": [{"member": "APTES [(3-aminopropyl)triethoxysilane]", "r²SCAN+rVV10": -1.82, "rev-vdW-DF2": -1.48, "optB88-vdW": -1.74, "HSE06-D3(BJ)": -1.83, "ωB97M-V": -1.95}, {"member": "AcOH [acetic acid]", "r²SCAN+rVV10": -1.27, "rev-vdW-DF2": -1.01, "optB88-vdW": -1.25, "HSE06-D3(BJ)": -1.24, "ωB97M-V": -1.35}, {"member": "BuPO₃H₂ [butylphosphonic acid]", "r²SCAN+rVV10": -2.31, "rev-vdW-DF2": -1.99, "optB88-vdW": -2.47, "HSE06-D3(BJ)": -2.4, "ωB97M-V": -2.63}, {"member": "CF₃COOH [trifluoroacetic acid]", "r²SCAN+rVV10": -0.96, "rev-vdW-DF2": -0.62, "optB88-vdW": -0.9, "HSE06-D3(BJ)": -0.91, "ωB97M-V": -1.05}, {"member": "HCOOH [formic acid]", "r²SCAN+rVV10": -1.19, "rev-vdW-DF2": -0.89, "optB88-vdW": -1.05, "HSE06-D3(BJ)": -1.07, "ωB97M-V": -1.25}, {"member": "Hthd [2,2,6,6-tetramethyl-3,5-heptanedione (enol)]", "r²SCAN+rVV10": -1.45, "rev-vdW-DF2": -1.19, "optB88-vdW": -1.48, "HSE06-D3(BJ)": -1.55, "ωB97M-V": -1.57}, {"member": "MeSO₃H [methanesulfonic acid]", "r²SCAN+rVV10": -1.24, "rev-vdW-DF2": -0.89, "optB88-vdW": -1.16, "HSE06-D3(BJ)": -1.26, "ωB97M-V": -1.41}, {"member": "PhCOOH [benzoic acid]", "r²SCAN+rVV10": -1.61, "rev-vdW-DF2": -1.36, "optB88-vdW": -1.6, "HSE06-D3(BJ)": -1.62, "ωB97M-V": -1.69}, {"member": "PhPO₃H₂ [phenylphosphonic acid]", "r²SCAN+rVV10": -1.87, "rev-vdW-DF2": -1.65, "optB88-vdW": -1.96, "HSE06-D3(BJ)": -2.02, "ωB97M-V": -2.0}, {"member": "Si(nBu)(OH)₃ [butyltrihydroxysilane]", "r²SCAN+rVV10": -1.66, "rev-vdW-DF2": -1.39, "optB88-vdW": -1.7, "HSE06-D3(BJ)": -1.75, "ωB97M-V": -1.77}, {"member": "Si(nPr)(OMe)₃ [trimethoxy(propyl)silane]", "r²SCAN+rVV10": -1.26, "rev-vdW-DF2": -1.04, "optB88-vdW": -1.33, "HSE06-D3(BJ)": -1.35, "ωB97M-V": -1.37}, {"member": "SiMe(NMe₂)₃ [tris(dimethylamino)(methyl)silane]", "r²SCAN+rVV10": -1.48, "rev-vdW-DF2": -1.19, "optB88-vdW": -1.46, "HSE06-D3(BJ)": -1.54, "ωB97M-V": -1.58}, {"member": "SiMe₂(C₂H₄CF₃)(NMe₂) [(dimethylamino)dimethyl(3,3,3-trifluoropropyl)silane]", "r²SCAN+rVV10": -0.92, "rev-vdW-DF2": -0.71, "optB88-vdW": -1.0, "HSE06-D3(BJ)": -0.99, "ωB97M-V": -1.01}, {"member": "SiMe₂(NMe₂)₂ [bis(dimethylamino)dimethylsilane]", "r²SCAN+rVV10": -1.16, "rev-vdW-DF2": -0.82, "optB88-vdW": -1.07, "HSE06-D3(BJ)": -1.2, "ωB97M-V": -1.4}, {"member": "SiMe₂(nBu)(NMe₂) [butyl(dimethylamino)dimethylsilane]", "r²SCAN+rVV10": -0.93, "rev-vdW-DF2": -0.76, "optB88-vdW": -1.03, "HSE06-D3(BJ)": -1.06, "ωB97M-V": -1.02}, {"member": "SiMe₂(nOct)(NMe₂) [(dimethylamino)dimethyl(octyl)silane]", "r²SCAN+rVV10": -0.96, "rev-vdW-DF2": -0.73, "optB88-vdW": -0.95, "HSE06-D3(BJ)": -1.08, "ωB97M-V": -1.07}, {"member": "SiMe₂(tBu)(NMe₂) [(tert-butyl)(dimethylamino)dimethylsilane]", "r²SCAN+rVV10": -1.16, "rev-vdW-DF2": -0.85, "optB88-vdW": -1.19, "HSE06-D3(BJ)": -1.26, "ωB97M-V": -1.32}, {"member": "SiMe₂Cl₂ [dichlorodimethylsilane]", "r²SCAN+rVV10": -0.91, "rev-vdW-DF2": -0.68, "optB88-vdW": -0.96, "HSE06-D3(BJ)": -1.03, "ωB97M-V": -1.01}, {"member": "SiPh(OMe)₃ [trimethoxy(phenyl)silane]", "r²SCAN+rVV10": -1.35, "rev-vdW-DF2": -1.14, "optB88-vdW": -1.46, "HSE06-D3(BJ)": -1.5, "ωB97M-V": -1.45}, {"member": "benzotriazole", "r²SCAN+rVV10": -1.45, "rev-vdW-DF2": -1.15, "optB88-vdW": -1.38, "HSE06-D3(BJ)": -1.42, "ωB97M-V": -1.56}, {"member": "nPrCOOH [butanoic acid]", "r²SCAN+rVV10": -1.84, "rev-vdW-DF2": -1.53, "optB88-vdW": -1.78, "HSE06-D3(BJ)": -1.74, "ωB97M-V": -1.98}, {"member": "phenol", "r²SCAN+rVV10": -0.63, "rev-vdW-DF2": -0.53, "optB88-vdW": -0.75, "HSE06-D3(BJ)": -0.72, "ωB97M-V": -0.7}, {"member": "tBuCOOH [pivalic acid]", "r²SCAN+rVV10": -1.19, "rev-vdW-DF2": -0.96, "optB88-vdW": -1.25, "HSE06-D3(BJ)": -1.29, "ωB97M-V": -1.28}, {"member": "triazole [1,2,4-triazole]", "r²SCAN+rVV10": -1.69, "rev-vdW-DF2": -1.46, "optB88-vdW": -1.65, "HSE06-D3(BJ)": -1.71, "ωB97M-V": -1.81}]}, {"quantity": "the energy of the fastest reaction's top on the layer with one molecule missing, from the reactants, in eV", "methods_and_checks": ["Plane-wave PAW DFT on slabs in the DFT code. Learned potentials proposed the structures, r²SCAN+rVV10 converged them, and any other method is a single point on those. Energies have no zero-point terms. Each member has the fastest of its searched reactions, by transition-state theory at 250 °C and 10 Pa, so the sort can change along the series. A product can fall back until its by-product leaves, or until a further step uses it up, which is assumed to take a second. An H atom that splits off an arriving molecule on a metal is assumed not to return. The layer is one packing in a small periodic cell, on an ideal slab, and a missing molecule repeats in every cell. A real layer has a range of gaps, and boundaries and dirt, and can spread aside to make room. A co-reactant can also change it, as by hydrolysing a silane's remaining ligands. So these numbers don't say whether a real film grows. No barrier in a layer has been checked against a measurement. Forty cases on layers were searched again, from another seed and with twice the effort. In r²SCAN+rVV10, 76 bound states moved by 0.06 eV on average (5% of the binding), and three were lower by 0.2 to 0.9 eV. 126 reactions' tops moved by 0.15 eV (13% of their mean distance from the gas's level): 12 were lower by 0.2 to 1.3 eV, and 14 higher by 0.2 to 1.0. So the fastest rate at 250 °C moved over a hundredfold on 17 of 75 faces. Both searches share their potentials and their rules for sites, and can miss the same path. These are calculated steps on ideal slabs, and no forecast of whether or where a film grows, even where the methods agree. A rule that we built on such steps called 22 of 50 published cases of selective deposition rightly (44%), where always saying “no selectivity” gets 25."], "members": [{"member": "APTES [(3-aminopropyl)triethoxysilane]", "note": "O–H* + HfCl₄ → O–HfCl₃* + HCl.", "r²SCAN+rVV10": -0.99, "rev-vdW-DF2": -0.71, "optB88-vdW": -0.98, "HSE06-D3(BJ)": -0.98, "ωB97M-V": -1.07}, {"member": "AcOH [acetic acid]", "note": "O–H* + HfCl₄ → O–HfCl₃* + HCl.", "r²SCAN+rVV10": -0.5, "rev-vdW-DF2": -0.27, "optB88-vdW": -0.5, "HSE06-D3(BJ)": -0.45, "ωB97M-V": -0.51}, {"member": "BuPO₃H₂ [butylphosphonic acid]", "note": "[C₄H₉O₃P]H* + HfCl₄ → [C₄H₉O₃P]HfCl₃* + HCl, where the inhibitor's group is in square brackets. Its top is a constrained structure, and no saddle. Its products apart lie higher still.", "r²SCAN+rVV10": -1.75, "rev-vdW-DF2": -1.54, "optB88-vdW": -1.96, "HSE06-D3(BJ)": -1.85, "ωB97M-V": -1.92}, {"member": "CF₃COOH [trifluoroacetic acid]", "note": "O–H* + HfCl₄ → O–HfCl₃* + HCl.", "r²SCAN+rVV10": -0.36, "rev-vdW-DF2": -0.13, "optB88-vdW": -0.42, "HSE06-D3(BJ)": -0.33, "ωB97M-V": -0.37}, {"member": "HCOOH [formic acid]", "note": "O–H* + HfCl₄ → O–HfCl₃* + HCl.", "r²SCAN+rVV10": -0.64, "rev-vdW-DF2": -0.27, "optB88-vdW": -0.5, "HSE06-D3(BJ)": -0.37, "ωB97M-V": -0.65}, {"member": "Hthd [2,2,6,6-tetramethyl-3,5-heptanedione (enol)]", "note": "O–H* + HfCl₄ → O–HfCl₃* + HCl.", "r²SCAN+rVV10": -0.97, "rev-vdW-DF2": -0.78, "optB88-vdW": -1.04, "HSE06-D3(BJ)": -1.03, "ωB97M-V": -0.98}, {"member": "MeSO₃H [methanesulfonic acid]", "note": "O–H* + HfCl₄ → O–HfCl₃* + HCl.", "r²SCAN+rVV10": -0.36, "rev-vdW-DF2": -0.11, "optB88-vdW": -0.4, "HSE06-D3(BJ)": -0.38, "ωB97M-V": -0.45}, {"member": "PhCOOH [benzoic acid]", "note": "O–H* + HfCl₄ → O–HfCl₃* + HCl.", "r²SCAN+rVV10": -0.5, "rev-vdW-DF2": -0.22, "optB88-vdW": -0.51, "HSE06-D3(BJ)": -0.47, "ωB97M-V": -0.6}, {"member": "PhPO₃H₂ [phenylphosphonic acid]", "note": "[C₆H₅O₃P]H* + HfCl₄ → [C₆H₅O₃P]HfCl₃* + HCl, where the inhibitor's group is in square brackets. Its top is a constrained structure, and no saddle. Its products apart lie higher still.", "r²SCAN+rVV10": -1.56, "rev-vdW-DF2": -1.3, "optB88-vdW": -1.63, "HSE06-D3(BJ)": -1.6, "ωB97M-V": -1.76}, {"member": "Si(nBu)(OH)₃ [butyltrihydroxysilane]", "note": "O–H* + HfCl₄ → O–HfCl₃* + HCl.", "r²SCAN+rVV10": -1.08, "rev-vdW-DF2": -0.83, "optB88-vdW": -1.1, "HSE06-D3(BJ)": -1.11, "ωB97M-V": -1.08}, {"member": "Si(nPr)(OMe)₃ [trimethoxy(propyl)silane]", "note": "O–H* + HfCl₄ → O–HfCl₃* + HCl.", "r²SCAN+rVV10": -0.81, "rev-vdW-DF2": -0.63, "optB88-vdW": -0.9, "HSE06-D3(BJ)": -0.92, "ωB97M-V": -0.84}, {"member": "SiMe(NMe₂)₃ [tris(dimethylamino)(methyl)silane]", "note": "O–H* + HfCl₄ → O–HfCl₃* + HCl.", "r²SCAN+rVV10": -0.88, "rev-vdW-DF2": -0.6, "optB88-vdW": -0.86, "HSE06-D3(BJ)": -0.9, "ωB97M-V": -0.85}, {"member": "SiMe₂(C₂H₄CF₃)(NMe₂) [(dimethylamino)dimethyl(3,3,3-trifluoropropyl)silane]", "note": "O–H* + HfCl₄ → O–HfCl₃* + HCl.", "r²SCAN+rVV10": -0.3, "rev-vdW-DF2": -0.18, "optB88-vdW": -0.44, "HSE06-D3(BJ)": -0.37, "ωB97M-V": -0.26}, {"member": "SiMe₂(NMe₂)₂ [bis(dimethylamino)dimethylsilane]", "note": "O–H* + HfCl₄ → O–HfCl₃* + HCl.", "r²SCAN+rVV10": -0.45, "rev-vdW-DF2": -0.2, "optB88-vdW": -0.46, "HSE06-D3(BJ)": -0.47, "ωB97M-V": -0.67}, {"member": "SiMe₂(nBu)(NMe₂) [butyl(dimethylamino)dimethylsilane]", "note": "O–H* + HfCl₄ → O–HfCl₃* + HCl.", "r²SCAN+rVV10": -0.35, "rev-vdW-DF2": -0.23, "optB88-vdW": -0.49, "HSE06-D3(BJ)": -0.44, "ωB97M-V": -0.32}, {"member": "SiMe₂(nOct)(NMe₂) [(dimethylamino)dimethyl(octyl)silane]", "note": "O–H* + HfCl₄ → O–HfCl₃* + HCl.", "r²SCAN+rVV10": -0.13, "rev-vdW-DF2": 0.09, "optB88-vdW": -0.16, "HSE06-D3(BJ)": -0.15, "ωB97M-V": -0.21}, {"member": "SiMe₂(tBu)(NMe₂) [(tert-butyl)(dimethylamino)dimethylsilane]", "note": "O–H* + HfCl₄ → O–HfCl₃* + HCl.", "r²SCAN+rVV10": -0.61, "rev-vdW-DF2": -0.33, "optB88-vdW": -0.64, "HSE06-D3(BJ)": -0.67, "ωB97M-V": -0.69}, {"member": "SiMe₂Cl₂ [dichlorodimethylsilane]", "note": "O–H* + HfCl₄ → O–HfCl₃* + HCl.", "r²SCAN+rVV10": -0.19, "rev-vdW-DF2": -0.02, "optB88-vdW": -0.3, "HSE06-D3(BJ)": -0.26, "ωB97M-V": -0.22}, {"member": "SiPh(OMe)₃ [trimethoxy(phenyl)silane]", "note": "O–H* + HfCl₄ → O–HfCl₃* + HCl.", "r²SCAN+rVV10": -0.75, "rev-vdW-DF2": -0.51, "optB88-vdW": -0.78, "HSE06-D3(BJ)": -0.69, "ωB97M-V": -0.85}, {"member": "benzotriazole", "note": "O–H* + HfCl₄ → O–HfCl₃* + HCl.", "r²SCAN+rVV10": -0.24, "rev-vdW-DF2": -0.02, "optB88-vdW": -0.19, "HSE06-D3(BJ)": -0.16, "ωB97M-V": -0.28}, {"member": "nPrCOOH [butanoic acid]", "note": "O–H* + HfCl₄ → O–HfCl₃* + HCl.", "r²SCAN+rVV10": -1.16, "rev-vdW-DF2": -0.94, "optB88-vdW": -1.18, "HSE06-D3(BJ)": -1.16, "ωB97M-V": -1.11}, {"member": "phenol", "note": "O–H* + HfCl₄ → O–HfCl₃* + HCl.", "r²SCAN+rVV10": 0.66, "rev-vdW-DF2": 0.9, "optB88-vdW": 0.63, "HSE06-D3(BJ)": 0.77, "ωB97M-V": 0.47}, {"member": "tBuCOOH [pivalic acid]", "note": "O–H* + HfCl₄ → O–HfCl₃* + HCl.", "r²SCAN+rVV10": -0.65, "rev-vdW-DF2": -0.4, "optB88-vdW": -0.66, "HSE06-D3(BJ)": -0.62, "ωB97M-V": -0.69}, {"member": "triazole [1,2,4-triazole]", "note": "O–H* + HfCl₄ → O–HfCl₃* + HCl.", "r²SCAN+rVV10": -0.96, "rev-vdW-DF2": -0.71, "optB88-vdW": -0.92, "HSE06-D3(BJ)": -1.0, "ωB97M-V": -1.03}]}]}